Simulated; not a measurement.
{"material": "Im-3m V(100) on P3₁21 Te(10-10)", "family": "metals on semiconductors and insulators", "design": {"substrate": "Te", "film": "V", "fit": 1}, "method": "One abrupt interface between two stoichiometric slabs in vacuum, at 0 K, with the film strained to the substrate. Indices are on the axes of each space group's standard setting. Each crystal was relaxed beforehand in r²SCAN+rVV10 in VASP. The learned potential PET-MAD ranked its faces and endings, and with D3 chose the arrangement, and but for magnetic metals and some other magnets set the film's thinning and inner displacements and each slab's far face, which DFT holds as they are. r²SCAN+rVV10 in our DFT code (PAW, 480 eV, dipole correction) relaxed up to 6 Å on each side of the interface, and the same atoms of each slab alone, for up to three pairs of endings. The values are those of the pair with the highest work of separation less the cost of its two cuts, which is the potential's less what the bare slabs gain in DFT. Band edges are those of the unstrained bulk crystals in HSE06, plus any spin–orbit shift from r²SCAN in VASP, lined up by the atoms' potentials in each slab's middle, and followed to the interface along any field there.", "check_against_measurements": {"summary": "The barriers were compared with published measurements on 249 pairs, whatever face was measured and with a pair's two barriers related by its measured gap, and were 0.45 eV off for electrons and 0.53 for holes (root mean square), with the largest misses on wide gaps. Their differences between two substrates under one metal beat predicting none, though for electrons only narrowly without the gaps of over 5 eV, but those between two metals on one substrate didn't: they were 0.44 eV off against 0.38, though 70% of those measured at 0.2 eV or more had the right sign. The works were compared with those of 62 pairs, mostly from liquid drops on ceramics or glass and then raised by 28% (the median by which the solid metals' calculated surface energies exceed their liquids' measured surface tensions), and were 0.76 J/m² too high on average, most of all on nitrides, SiC and diamond, and their differences were worse than predicting none (1.04 against 0.54 J/m²). The dipole is unchecked. Where two metals' barriers were calculated to differ by 0.65 eV or more, the measured difference was typically a third of that, so a ranking of metals is the calculation's, and may not hold in real contacts. The 25 electron barriers that were calculated at 0.6 eV or less, with 1.5 eV or more for holes, were 0.5 eV too low on average. About a fifth of the library was added after this comparison: most of its magnets, ordered alloys and semimetals, every crystal of over 24 atoms, and those with Pr, Nd or a noble gas. Eleven electron barriers with those metals, seven of them Cr's, were then 0.77 eV off, or 0.43 without Cr on BN, which was 2.2 eV too low. Three more were stopped unfinished.", "properties": {"electron barrier": {"bar": "missed, with an error in a change of substrate of 0.63 eV, against a bar of 0.40 and 1.31 for predicting no change", "least_change_taken_as_resolved": "0.65 eV"}, "hole barrier": {"bar": "missed, with an error in a change of substrate of 0.80 eV, against a bar of 0.40 and 1.71 for predicting no change", "least_change_taken_as_resolved": "0.8 eV"}}, "failed": {"a barrier's change between two metals on one substrate": "an error of 0.44 eV, against a bar of 0.40 and 0.38 for predicting no change", "work of separation": "an error in a change of 1.04 J/m², against a bar of 0.45 and 0.54 for predicting no change"}}, "known_limit": "Against measurements of liquid metals on crystals with a gap, this method's works of separation did worse than predicting no change. They are those of ideal, clean faces, and can be many times the measured ones, above all on diamond, SiC and nitrides.", "warnings": ["V is taken to have no magnetic order, and so has no spin here, whether or not r²SCAN would give it a moment.", "Nothing tests how far the two crystals would react in time, or whether this interface could be grown. Other faces, endings or oxygen contents can give very different values."], "caution": "Some of these results are doubtful; see the notes after them.", "substrate": {"formula": "Te", "space_group": "P3_121", "lattice_lengths_A": [4.467, 4.467, 5.95], "face": "(10-10)", "cells_in_the_ending": 1, "outer_planes_before_relaxing": "Te, Te at 1.0 Å, Te at 2.1 Å", "hse06_gap_eV": 0.41, "r2scan_rvv10_gap_without_spin_orbit_coupling_eV": 0.34, "spin_orbit_coupling_included": true, "bare_ionisation_energy_eV": 4.7, "bare_electron_affinity_eV": 4.29}, "film": {"formula": "V", "space_group": "Im-3m", "lattice_lengths_A": [2.979, 2.979, 2.979], "face": "(100)", "cells_in_the_ending": 1, "outer_planes_before_relaxing": "V, V at 1.5 Å, V at 3.0 Å", "note": "The lattice lengths are the unstrained crystal's, and the bare levels the strained film's.", "bare_work_function_eV": 3.85}, "fit": "6 cells of V(100) on 2 of Te(10-10), with [001] along [0001], in 53.2 Å² and 84 atoms; the film is strained by +0.0% and −0.1% in the plane and +0.2% along its normal", "values": {"electron_barrier_eV": 0.3, "hole_barrier_eV": 0.11, "work_of_separation_J_per_m2": 3.06, "shortest_distance_across_A": 2.62, "interface_dipole_eV": -0.74}, "standard_errors": {}, "definitions": {"electron_barrier_eV": "The substrate's conduction edge less the Fermi level.", "hole_barrier_eV": "The Fermi level less the substrate's valence edge.", "work_of_separation_J_per_m2": "The energy to part the interface into two relaxed slabs, with the film still strained.", "shortest_distance_across_A": "The shortest distance between an atom of the substrate and one of the film.", "interface_dipole_eV": "How far joining raises the film's levels against the substrate's, from where a common vacuum level puts them."}, "search": ["the learned potential PET-MAD, with D3's dispersion, relaxed 32 placings, and has a work of separation of 3.26 J/m² for this one", "Te ends, before relaxing and in one cell of its face, in Te, Te at 1.0 Å, Te at 2.1 Å"], "other_endings": [], "bonding": "shortest distance across 2.62 Å (V–Te, the film's atom first); contacts within 1.17 times their covalent radii and 0.7 Å of both atoms' shortest: V–Te 32.0 per nm² at 2.62–3.09 Å", "structure": {"cell_A": [[0.0, 5.95, 0.0], [-8.933, 0.0, 0.0], [0.0, 0.0, 48.0]], "symbols": "Te Te Te Te Te Te Te Te Te Te Te Te Te Te Te Te Te Te Te Te Te Te Te Te Te Te Te Te Te Te Te Te Te Te Te Te V V V V V V V V V V V V V V V V V V V V V V V V V V V V V V V V V V V V V V V V V V V V V V V V", "substrate_atoms": 36, "positions_from_the_learned_potential_A": [[-1.72, 5.84, 7.23], [-3.4, 1.9, 8.14], [-1.65, 3.88, 9.25], [-3.89, 5.94, 11.15], [-1.18, 1.98, 12.16], [-3.87, 3.97, 13.19], [-1.64, 0.0, 15.0], [-3.42, 1.98, 16.03], [-1.64, 3.97, 17.06], [-3.87, 0.0, 18.87], [-1.18, 1.98, 19.9], [-3.87, 3.97, 20.93], [-1.64, 0.0, 22.74], [-3.42, 1.98, 23.77], [-1.19, 4.49, 25.06], [-4.26, 0.86, 26.14], [-3.74, 3.5, 28.69], [-6.43, 0.5, 28.96], [-6.18, 5.84, 7.23], [-7.86, 1.9, 8.14], [-6.12, 3.88, 9.25], [-8.36, 5.94, 11.15], [-5.65, 1.98, 12.16], [-8.34, 3.97, 13.19], [-6.11, 0.0, 15.0], [-7.88, 1.98, 16.03], [-6.11, 3.97, 17.06], [-8.34, 0.0, 18.87], [-5.65, 1.98, 19.9], [-8.34, 3.97, 20.93], [-6.11, 0.0, 22.74], [-7.88, 1.98, 23.77], [-5.66, 4.55, 25.07], [-8.81, 0.84, 26.09], [-8.07, 3.49, 28.09], [-1.1, 0.49, 28.99], [-6.72, 0.51, 40.77], [-5.23, 4.97, 39.43], [-6.72, 0.51, 37.93], [-8.21, 4.97, 36.41], [-6.74, 0.51, 34.93], [-8.21, 4.98, 33.35], [-6.72, 0.51, 31.88], [-8.23, 4.9, 30.32], [-3.75, 0.51, 40.77], [-2.25, 4.97, 39.43], [-3.74, 0.51, 37.93], [-5.23, 4.97, 36.41], [-3.74, 0.51, 34.98], [-5.27, 4.98, 33.47], [-3.75, 0.51, 32.02], [-5.12, 4.87, 30.61], [-0.77, 0.51, 40.77], [-8.21, 4.97, 39.43], [-0.77, 0.51, 37.93], [-2.25, 4.97, 36.41], [-0.74, 0.51, 34.94], [-2.22, 4.98, 33.48], [-0.79, 0.51, 31.9], [-2.4, 4.87, 30.62], [-6.72, 3.48, 40.77], [-5.23, 2.0, 39.43], [-6.72, 3.49, 37.93], [-8.21, 2.0, 36.41], [-6.74, 3.48, 34.94], [-8.21, 1.97, 33.35], [-6.73, 3.48, 31.92], [-8.23, 2.07, 30.29], [-3.75, 3.48, 40.77], [-2.25, 2.0, 39.43], [-3.74, 3.49, 37.93], [-5.23, 2.0, 36.41], [-3.74, 3.48, 35.01], [-5.27, 1.98, 33.47], [-3.75, 3.48, 32.17], [-5.12, 2.1, 30.6], [-0.77, 3.48, 40.77], [-8.21, 2.0, 39.43], [-0.77, 3.49, 37.93], [-2.25, 2.0, 36.41], [-0.74, 3.48, 34.94], [-2.22, 1.98, 33.47], [-0.77, 3.48, 31.91], [-2.4, 2.1, 30.61]], "relaxed_positions_A": [[-1.72, 5.84, 7.23], [-3.4, 1.9, 8.14], [-1.65, 3.88, 9.25], [-3.89, 5.94, 11.15], [-1.18, 1.98, 12.16], [-3.87, 3.97, 13.19], [-1.64, 0.0, 15.0], [-3.42, 1.98, 16.03], [-1.64, 3.97, 17.06], [-3.87, 0.0, 18.87], [-1.18, 1.98, 19.9], [-3.87, 3.97, 20.93], [-1.64, 0.0, 22.74], [-3.42, 1.98, 23.77], [-1.2, 4.45, 25.0], [-4.18, 0.83, 26.11], [-3.73, 3.47, 29.07], [-6.43, 0.48, 29.03], [-6.18, 5.84, 7.23], [-7.86, 1.9, 8.14], [-6.12, 3.88, 9.25], [-8.36, 5.94, 11.15], [-5.65, 1.98, 12.16], [-8.34, 3.97, 13.19], [-6.11, 0.0, 15.0], [-7.88, 1.98, 16.03], [-6.11, 3.97, 17.06], [-8.34, 0.0, 18.87], [-5.65, 1.98, 19.9], [-8.34, 3.97, 20.93], [-6.11, 0.0, 22.74], [-7.88, 1.98, 23.77], [-5.68, 4.53, 25.03], [-8.72, 0.78, 26.05], [-8.09, 3.47, 28.12], [-1.05, 0.48, 29.04], [-6.72, 0.48, 40.87], [-5.22, 4.95, 39.54], [-6.71, 0.49, 38.04], [-8.2, 4.95, 36.51], [-6.72, 0.49, 35.01], [-8.2, 4.97, 33.44], [-6.72, 0.49, 32.0], [-8.21, 4.83, 30.37], [-3.74, 0.48, 40.87], [-2.25, 4.95, 39.54], [-3.74, 0.49, 38.04], [-5.22, 4.95, 36.51], [-3.74, 0.49, 35.11], [-5.24, 4.96, 33.58], [-3.73, 0.49, 32.14], [-5.2, 4.95, 30.82], [-0.76, 0.48, 40.87], [-8.2, 4.95, 39.54], [-0.76, 0.49, 38.04], [-2.25, 4.95, 36.51], [-0.74, 0.49, 35.01], [-2.22, 4.96, 33.58], [-0.74, 0.49, 32.01], [-2.26, 4.95, 30.82], [-6.72, 3.46, 40.87], [-5.22, 1.97, 39.54], [-6.71, 3.46, 38.04], [-8.2, 1.98, 36.51], [-6.72, 3.46, 35.03], [-8.2, 1.95, 33.44], [-6.74, 3.46, 32.01], [-8.2, 2.09, 30.35], [-3.74, 3.46, 40.87], [-2.25, 1.97, 39.54], [-3.74, 3.46, 38.04], [-5.22, 1.98, 36.51], [-3.74, 3.47, 35.1], [-5.24, 1.98, 33.57], [-3.73, 3.47, 32.16], [-5.21, 1.99, 30.8], [-0.76, 3.46, 40.87], [-8.2, 1.97, 39.54], [-0.76, 3.46, 38.04], [-2.25, 1.98, 36.51], [-0.75, 3.46, 35.03], [-2.22, 1.98, 33.57], [-0.73, 3.46, 32.02], [-2.26, 1.99, 30.81]], "largest_force_eV_per_A": 0.026}, "notes_on_the_results": {"warnings": ["The joined cell has rearranged, moving an atom of Te in Te by 3.6 Å, and another search could end elsewhere.", "The crystals have begun to react or mix, and the values include that. These atoms have lost at least half of their shortest bonds to their own crystal, and are bonded to the other: 1 Te of Te (from Te to V)."]}, "run_times": ["structure search with the learned potential PET-MAD and D3 (84 atoms): 166 s on 16 vCPUs (AMD EPYC).", "r²SCAN+rVV10 potentials and edges of a bulk crystal in our DFT code (3 atoms): 4 s on 16 vCPUs (AMD EPYC).", "HSE06 band edges of a bulk crystal in our DFT code (3 atoms): 7 s on 16 vCPUs (AMD EPYC).", "r²SCAN+rVV10 relaxation of a slab in our DFT code, 3 runs (36 to 84 atoms): 44 to 710 s each on 16 vCPUs (AMD EPYC, Intel Xeon).", "r²SCAN+rVV10 single point of a slab in our DFT code, 3 runs (36 to 84 atoms): 31 to 335 s each on 16 vCPUs (AMD EPYC, Intel Xeon)."]}